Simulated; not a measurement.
{"material": "Cmcm ZrSi(010) on Cmme Pb₂OClF(010)", "family": "metals on semiconductors and insulators", "design": {"substrate": "Pb2OClF", "film": "ZrSi", "fit": 1}, "method": "One abrupt interface between two stoichiometric slabs in vacuum, at 0 K, with the film strained to the substrate. Indices are on the axes of each space group's standard setting. Each crystal was relaxed beforehand in r²SCAN+rVV10 in VASP. The learned potential PET-MAD ranked its faces and endings, and with D3 chose the arrangement, and but for magnetic metals and some other magnets set the film's thinning and inner displacements and each slab's far face, which DFT holds as they are. r²SCAN+rVV10 in our DFT code (PAW, 480 eV, dipole correction) relaxed up to 6 Å on each side of the interface, and the same atoms of each slab alone, for up to three pairs of endings. The values are those of the pair with the highest work of separation less the cost of its two cuts, which is the potential's less what the bare slabs gain in DFT. Band edges are those of the unstrained bulk crystals in HSE06, plus any spin–orbit shift from r²SCAN in VASP, lined up by the atoms' potentials in each slab's middle, and followed to the interface along any field there.", "check_against_measurements": {"summary": "The barriers were compared with published measurements on 249 pairs, whatever face was measured and with a pair's two barriers related by its measured gap, and were 0.45 eV off for electrons and 0.53 for holes (root mean square), with the largest misses on wide gaps. Their differences between two substrates under one metal beat predicting none, though for electrons only narrowly without the gaps of over 5 eV, but those between two metals on one substrate didn't: they were 0.44 eV off against 0.38, though 70% of those measured at 0.2 eV or more had the right sign. The works were compared with those of 62 pairs, mostly from liquid drops on ceramics or glass and then raised by 28% (the median by which the solid metals' calculated surface energies exceed their liquids' measured surface tensions), and were 0.76 J/m² too high on average, most of all on nitrides, SiC and diamond, and their differences were worse than predicting none (1.04 against 0.54 J/m²). The dipole is unchecked. Where two metals' barriers were calculated to differ by 0.65 eV or more, the measured difference was typically a third of that, so a ranking of metals is the calculation's, and may not hold in real contacts. The 25 electron barriers that were calculated at 0.6 eV or less, with 1.5 eV or more for holes, were 0.5 eV too low on average. About a fifth of the library was added after this comparison: most of its magnets, ordered alloys and semimetals, every crystal of over 24 atoms, and those with Pr, Nd or a noble gas. Eleven electron barriers with those metals, seven of them Cr's, were then 0.77 eV off, or 0.43 without Cr on BN, which was 2.2 eV too low. Three more were stopped unfinished.", "properties": {"electron barrier": {"bar": "missed, with an error in a change of substrate of 0.63 eV, against a bar of 0.40 and 1.31 for predicting no change", "least_change_taken_as_resolved": "0.65 eV"}, "hole barrier": {"bar": "missed, with an error in a change of substrate of 0.80 eV, against a bar of 0.40 and 1.71 for predicting no change", "least_change_taken_as_resolved": "0.8 eV"}}, "failed": {"a barrier's change between two metals on one substrate": "an error of 0.44 eV, against a bar of 0.40 and 0.38 for predicting no change", "work of separation": "an error in a change of 1.04 J/m², against a bar of 0.45 and 0.54 for predicting no change"}}, "known_limit": "Against measurements of liquid metals on crystals with a gap, this method's works of separation did worse than predicting no change. They are those of ideal, clean faces, and can be many times the measured ones, above all on diamond, SiC and nitrides. Our DFT code often warns that a k-mesh, which is shifted off Γ, lacks the crystal's symmetry. For 107 bulk crystals with that warning, the HSE06 gaps were within 0.1 eV of VASP's. Its effect on the slabs is untested.", "warnings": ["Nothing tests how far the two crystals would react in time, or whether this interface could be grown. Other faces, endings or oxygen contents can give very different values."], "caution": "Some of these results are doubtful; see the notes after them.", "substrate": {"formula": "Pb2OClF", "space_group": "Cmme", "lattice_lengths_A": [5.727, 12.467, 5.735], "face": "(010)", "cells_in_the_ending": 1, "outer_planes_before_relaxing": "Cl, Pb₂ at 1.8 Å (the cut goes through a plane of Cl₂, and leaves it partly filled, with Cl)", "on_the_relaxed_bare_face": "each element's outermost atom lies at a depth of 0.0 Å for Cl, 1.4 Å for Pb, 2.7 Å for O and 2.7 Å for F", "hse06_gap_eV": 3.34, "r2scan_rvv10_gap_without_spin_orbit_coupling_eV": 2.87, "spin_orbit_coupling_included": true, "bare_ionisation_energy_eV": 7.21, "bare_electron_affinity_eV": 3.87}, "film": {"formula": "ZrSi", "space_group": "Cmcm", "lattice_lengths_A": [3.763, 9.933, 3.751], "face": "(010)", "cells_in_the_ending": 1, "outer_planes_before_relaxing": "Si, Zr at 0.7 Å, Zr at 2.7 Å", "on_the_relaxed_bare_face": "each element's outermost atom lies at a depth of 0.0 Å for Si and 0.6 Å for Zr", "note": "The lattice lengths are the unstrained crystal's, and the bare levels the strained film's.", "bare_work_function_eV": 4.55}, "fit": "5 cells of ZrSi(010) on 2 of Pb₂OClF(010), with [201] along [10-1], in 65.7 Å² and 120 atoms; the film is strained by −3.4% and −3.6% in the plane and +1.4% along its normal", "values": {"electron_barrier_eV": 0.4, "hole_barrier_eV": 2.94, "work_of_separation_J_per_m2": 0.38, "shortest_distance_across_A": 2.4, "interface_dipole_eV": 0.28}, "standard_errors": {}, "definitions": {"electron_barrier_eV": "The substrate's conduction edge less the Fermi level.", "hole_barrier_eV": "The Fermi level less the substrate's valence edge.", "work_of_separation_J_per_m2": "The energy to part the interface into two relaxed slabs, with the film still strained.", "shortest_distance_across_A": "The shortest distance between an atom of the substrate and one of the film.", "interface_dipole_eV": "How far joining raises the film's levels against the substrate's, from where a common vacuum level puts them."}, "search": ["the learned potential PET-MAD, with D3's dispersion, relaxed 32 placings, and has a work of separation of 0.35 J/m² for this one", "Pb₂OClF ends, before relaxing and in one cell of its face, in Cl, Pb₂ at 1.8 Å (the cut goes through a plane of Cl₂, and leaves it partly filled, with Cl)", "ZrSi ends, before relaxing and in one cell of its face, in Si, Zr at 0.7 Å, Zr at 2.7 Å"], "other_endings": [], "bonding": "shortest distance across 2.40 Å (Si–Cl, the film's atom first); contacts within 1.17 times their covalent radii and 0.7 Å of both atoms' shortest: Si–Cl 1.5 per nm² at 2.40 Å, Zr–Cl 1.5 per nm² at 2.62 Å", "structure": {"cell_A": [[5.727, 5.735, 0.0], [-5.727, 5.735, 0.0], [0.0, 0.0, 48.0]], "symbols": "Cl Pb Pb O O F F Pb Pb Cl Cl Pb Pb O O F F Pb Pb Cl Cl Pb Pb O O F F Pb Pb Cl Cl Pb Pb O O F F Pb Pb Cl Cl Pb Pb O O F F Pb Pb Cl Cl Pb Pb O O F F Pb Pb Cl Si Zr Zr Si Si Zr Zr Si Si Zr Zr Si Si Zr Zr Si Si Zr Zr Si Si Zr Zr Si Si Zr Zr Si Si Zr Zr Si Si Zr Zr Si Si Zr Zr Si Si Zr Zr Si Si Zr Zr Si Si Zr Zr Si Si Zr Zr Si Si Zr Zr Si", "substrate_atoms": 60, "positions_from_the_learned_potential_A": [[0.0, 4.5, 7.24], [2.86, 4.42, 8.71], [-0.0, 1.21, 8.66], [-4.28, 5.78, 9.99], [-1.45, 5.78, 9.99], [1.48, 2.91, 10.02], [-1.48, 8.64, 10.02], [-2.87, 7.03, 11.33], [-0.0, 4.5, 11.28], [2.86, 4.46, 13.15], [-0.0, 1.28, 13.15], [-0.0, 4.46, 14.97], [-2.86, 7.01, 14.97], [-1.43, 5.73, 16.27], [-4.29, 5.73, 16.27], [-1.43, 8.6, 16.27], [1.43, 2.87, 16.27], [-0.0, 1.27, 17.57], [2.86, 4.46, 17.57], [0.0, 4.46, 19.39], [-2.86, 7.01, 19.39], [2.86, 4.43, 21.18], [-0.0, 1.23, 21.24], [-4.28, 5.67, 22.52], [-1.45, 5.7, 22.5], [1.47, 2.86, 22.52], [-1.44, 8.58, 22.53], [-2.84, 7.01, 23.8], [-0.02, 10.18, 23.82], [-0.01, 1.47, 24.88], [0.0, 10.24, 7.24], [-2.86, 4.42, 8.71], [-0.0, 6.95, 8.66], [1.45, 5.78, 9.99], [4.27, 5.78, 9.99], [1.48, 8.64, 10.02], [-1.48, 2.91, 10.02], [2.86, 7.03, 11.33], [-0.0, 10.23, 11.28], [-2.86, 4.46, 13.15], [0.0, 7.01, 13.15], [0.0, 10.2, 14.97], [2.86, 7.01, 14.97], [4.29, 5.73, 16.27], [1.43, 5.73, 16.27], [-1.43, 2.87, 16.27], [1.43, 8.6, 16.27], [0.0, 7.01, 17.57], [-2.86, 4.46, 17.57], [-0.0, 10.19, 19.39], [2.86, 7.01, 19.39], [-2.87, 4.43, 21.18], [-0.01, 6.97, 21.19], [1.44, 5.7, 22.5], [4.27, 5.67, 22.52], [1.44, 8.58, 22.52], [-1.5, 2.85, 22.52], [2.83, 7.03, 23.8], [0.01, 4.5, 23.83], [-0.01, 7.15, 25.04], [-1.16, 3.65, 40.76], [2.28, 8.24, 40.17], [-1.16, 3.65, 38.02], [2.28, 8.24, 37.36], [-1.73, 1.93, 35.81], [-2.88, 4.22, 35.09], [-1.73, 1.93, 33.04], [-2.88, 4.22, 32.32], [-1.16, 3.66, 30.78], [2.28, 8.24, 30.1], [-1.14, 3.66, 28.0], [2.32, 8.27, 27.34], [3.42, 5.95, 40.76], [1.13, 4.8, 40.17], [3.42, 5.94, 38.02], [1.13, 4.8, 37.36], [2.85, 4.22, 35.81], [1.7, 6.52, 35.09], [2.85, 4.23, 33.04], [1.7, 6.52, 32.32], [3.42, 5.94, 30.78], [1.13, 4.8, 30.09], [3.41, 5.96, 28.01], [1.16, 4.76, 27.32], [2.28, 2.5, 40.76], [-0.01, 1.36, 40.17], [2.28, 2.5, 38.02], [-0.01, 1.36, 37.36], [-4.02, 6.52, 35.81], [0.56, 3.08, 35.09], [-4.02, 6.52, 33.04], [0.56, 3.08, 32.32], [2.28, 2.51, 30.78], [-0.01, 1.36, 30.13], [2.29, 2.49, 28.01], [-0.02, 1.35, 27.25], [-4.59, 4.8, 40.76], [-1.16, 9.39, 40.17], [-4.59, 4.8, 38.02], [-1.16, 9.39, 37.36], [0.56, 8.81, 35.81], [5.14, 5.37, 35.09], [0.56, 8.81, 33.04], [5.14, 5.37, 32.32], [-4.6, 4.8, 30.78], [-1.16, 9.39, 30.09], [-4.61, 4.78, 28.01], [-1.19, 9.43, 27.33], [-0.01, 7.09, 40.76], [-2.3, 5.94, 40.17], [-0.01, 7.09, 38.02], [-2.3, 5.95, 37.36], [-0.59, 5.37, 35.81], [-1.73, 7.67, 35.09], [-0.59, 5.37, 33.04], [-1.73, 7.67, 32.32], [-0.02, 7.09, 30.72], [-2.31, 5.94, 30.09], [-0.02, 7.1, 27.72], [-2.35, 5.91, 27.31]], "relaxed_positions_A": [[0.0, 4.5, 7.24], [2.86, 4.42, 8.71], [-0.0, 1.21, 8.66], [-4.28, 5.78, 9.99], [-1.45, 5.78, 9.99], [1.48, 2.91, 10.02], [-1.48, 8.64, 10.02], [-2.87, 7.03, 11.33], [-0.0, 4.5, 11.28], [2.86, 4.46, 13.15], [0.0, 1.28, 13.15], [0.0, 4.46, 14.97], [-2.86, 7.01, 14.97], [-1.43, 5.73, 16.27], [-4.29, 5.73, 16.27], [-1.43, 8.6, 16.27], [1.43, 2.87, 16.27], [0.0, 1.27, 17.57], [2.86, 4.46, 17.57], [0.0, 4.46, 19.39], [-2.86, 7.01, 19.39], [2.86, 4.43, 21.17], [-0.0, 1.23, 21.24], [-4.27, 5.67, 22.5], [-1.46, 5.68, 22.48], [1.47, 2.86, 22.51], [-1.46, 8.58, 22.49], [-2.84, 7.02, 23.8], [-0.0, 10.17, 23.8], [-0.01, 1.44, 24.94], [0.0, 10.24, 7.24], [-2.86, 4.42, 8.71], [-0.0, 6.95, 8.66], [1.45, 5.78, 9.99], [4.27, 5.78, 9.99], [1.48, 8.64, 10.02], [-1.48, 2.91, 10.02], [2.86, 7.03, 11.33], [-0.0, 10.23, 11.28], [-2.86, 4.46, 13.15], [0.0, 7.01, 13.15], [0.0, 10.2, 14.97], [2.86, 7.01, 14.97], [4.29, 5.73, 16.27], [1.43, 5.73, 16.27], [-1.43, 2.87, 16.27], [1.43, 8.6, 16.27], [0.0, 7.01, 17.57], [-2.86, 4.46, 17.57], [0.0, 10.19, 19.39], [2.86, 7.01, 19.39], [-2.87, 4.43, 21.17], [-0.01, 6.96, 21.2], [1.44, 5.67, 22.48], [4.27, 5.66, 22.5], [1.46, 8.57, 22.49], [-1.49, 2.84, 22.52], [2.83, 7.01, 23.79], [-0.01, 4.49, 23.82], [-0.01, 7.17, 24.95], [-1.15, 3.66, 40.82], [2.28, 8.25, 40.22], [-1.15, 3.66, 38.07], [2.28, 8.25, 37.41], [-1.73, 1.94, 35.86], [-2.88, 4.23, 35.14], [-1.73, 1.94, 33.09], [-2.88, 4.23, 32.37], [-1.16, 3.66, 30.81], [2.28, 8.25, 30.13], [-1.13, 3.69, 28.03], [2.33, 8.26, 27.36], [3.43, 5.95, 40.82], [1.14, 4.81, 40.22], [3.43, 5.95, 38.07], [1.14, 4.81, 37.41], [2.85, 4.23, 35.86], [1.71, 6.53, 35.14], [2.85, 4.23, 33.09], [1.71, 6.53, 32.37], [3.42, 5.96, 30.82], [1.14, 4.8, 30.12], [3.4, 5.97, 28.06], [1.17, 4.76, 27.34], [2.28, 2.51, 40.82], [-0.01, 1.36, 40.22], [2.28, 2.51, 38.07], [-0.01, 1.36, 37.41], [-4.02, 6.53, 35.86], [0.56, 3.09, 35.14], [-4.02, 6.53, 33.09], [0.56, 3.09, 32.37], [2.28, 2.51, 30.81], [-0.01, 1.37, 30.17], [2.3, 2.49, 28.05], [-0.02, 1.37, 27.33], [-4.59, 4.81, 40.82], [-1.15, 9.39, 40.22], [-4.59, 4.81, 38.07], [-1.16, 9.39, 37.41], [0.56, 8.82, 35.86], [5.14, 5.38, 35.14], [0.56, 8.82, 33.09], [5.14, 5.38, 32.37], [-4.59, 4.8, 30.81], [-1.16, 9.4, 30.13], [-4.62, 4.78, 28.04], [-1.19, 9.44, 27.35], [-0.01, 7.1, 40.82], [-2.3, 5.95, 40.22], [-0.01, 7.1, 38.07], [-2.3, 5.95, 37.41], [-0.58, 5.38, 35.86], [-1.73, 7.67, 35.14], [-0.58, 5.38, 33.09], [-1.73, 7.67, 32.37], [-0.01, 7.1, 30.75], [-2.31, 5.95, 30.11], [-0.01, 7.1, 27.57], [-2.36, 5.93, 27.33]], "largest_force_eV_per_A": 0.036}, "notes_on_the_results": {"warnings": ["Pb₂OClF's bare levels, and so the dipole, are those of its partly filled plane, and may be far from a real surface's. So may the line-up, where the crystals hardly bond."]}, "run_times": ["structure search with the learned potential PET-MAD and D3 (120 atoms): 173 s on 16 vCPUs (Intel Xeon).", "r²SCAN+rVV10 potentials and edges of a bulk crystal in our DFT code (10 atoms): 8 s on 16 vCPUs (AMD EPYC).", "HSE06 band edges of a bulk crystal in our DFT code (10 atoms): 8 s on 16 vCPUs (AMD EPYC).", "r²SCAN+rVV10 relaxation of a slab in our DFT code, 3 runs (60 to 120 atoms): 33 to 138 s each on 16 vCPUs (AMD EPYC).", "r²SCAN+rVV10 single point of a slab in our DFT code, 3 runs (60 to 120 atoms): 15 to 170 s each on 16 vCPUs (AMD EPYC)."]}